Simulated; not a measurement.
{"film": "amorphous In–Ga oxide (In:Ga = 2:1)", "defect": "an added N₂ molecule", "series": "N₂ molecules in amorphous In–Ga oxide (In:Ga = 2:1), from site to site", "method": "Plane-wave PAW DFT in our DFT code, at the one k-point (¼, ¼, ¼) and at the film's own fixed lattice. r²SCAN found the structures, with the middle of a smooth cutoff at 330 eV in the searches and then at 540 eV. HSE06, DD-PBE0 and HISS are single points at those structures, at 510 eV. DD-PBE0 has 1/ε∞ = 0.259 of exact exchange, by the film's calculated ε∞, and HISS is a double range-separated hybrid. An even number of electrons was relaxed without spin, and then tested for a lower magnetic state in r²SCAN, but not in the hybrids. \"HSE06, relaxed\" is no single point, but has each structure converged again in HSE06. At each charge DFT relaxed starting structures about the site. Where a first round of those gave a form of the wanted sort, with an even number of electrons, a learned potential proposed more. The lowest form of that sort was taken, which needn't be the lowest in the cell. Where hops were searched, it then settled, step by step, into any lower minimum that it reaches with its charge kept, either over less than 0.2 eV or, if that minimum is no hop away, by a way no higher than its lowest hop. The film wasn't annealed about it. Only whole, neutral N₂ was searched. The first starts lay within about 3.5 Å of the chosen O, and were followed wherever they relaxed to. No dispersion correction was added, which would lower a molecule's energy in the film. Its turning and rattling are treated as harmonic vibrations, which is crude in a wide void. A hop moves the defect by over 1.5 Å, or changes which anions are bonded to each other. It keeps its charge all the way, and in r²SCAN has a barrier back of at least 0.15 eV. Ways on which the charge leaves for a band weren't aimed at, and don't count. A hop may only cross the void that it's in, and leaving that can take several times as much, so the lowest doesn't show how mobile it is. It starts beside its cell's widest void, so the barriers to leaving that are probably higher than those between narrower places. A hop's barrier is r²SCAN's highest saddle over the start, with no zero-point energy or correction for images. Where it has several, those within 0.1 eV of that one were tested too, and some lower ones, as where its prefactor is large. Its rate adds the waiting time over any of them that lengthens the wait by a quarter or more in some method. An untested one may still be the slowest. A rate is along that one way, and counts no time in any minimum but the start. A hop's end may fall further. A single hop may be undone, so these aren't the activation energies of diffusion. Climbing-image nudged elastic bands (NEBs) ran towards the likeliest neighbouring minima. A saddle was sought at each hump, and any that converged was relaxed down both sides, until saddles, or NEBs with no hump, joined the two ends, or a few rounds had run. The lowest hops found are given, with each sort of end in turn. Rates are from harmonic transition-state theory with quantum modes and no thermal expansion, times Skodje and Truhlar's tunnelling factor for a parabolic barrier. A prefactor is one saddle's rate divided by exp(−barrier/kT), so it includes the zero-point energy, which the barrier leaves out. Every method's rate has r²SCAN's prefactor, in which any other mode within 15 cm⁻¹ of zero counts as 15. The modes are the whole cell's, at the lower cutoff. Structures and charges are r²SCAN's. A way that was still unjoined after a few rounds of NEBs was dropped, unless those put it under every joined hop, in which case more were run. In, Ga and Zn count as bonded to O, F or N within 2.65, 2.35 and 2.5 Å, and to Cl within 0.35 more. Two anions are bonded within 2.1 Å, or 2.3 with Cl. A metal's count of O leaves out an added O₂. Its bond to O is broken or made if it passes that length by 0.15 Å on both sides.", "film's_making": "The film is modelled by 8 cubic, periodic and stoichiometric cells of 180 atoms, with no surface and no hydrogen of their own. A learned potential cooled each from a melt, at 10 K/ps from 1,900 to 700 K, at no pressure. r²SCAN relaxed the cells to zero pressure, though a cube keeps a shear stress of about 1 GPa, and aged them: it put a vacancy (neutral, and +2) or a proton at each O, or a hydride beside each metal atom, relaxed, undid that and relaxed again, and kept any form that was over 0.04 eV lower with no O–O or metal–metal bond. A wider search can still find lower ones. A sputtered or ALD film isn't made so, and its structure may differ.", "known_errors": "At 14 sites of seven such defects in two compositions, r²SCAN's search was repeated with about twice the starts and paths. Two, of F and Cl in an O's place, found lower starts and hadn't ended. Of the others' 14 lowest barriers, eight stayed within 0.05 eV, and six fell, by 3 to 23%, so a lower hop is often missed. Converged again in cells four times as large, in r²SCAN at the lower cutoff, 13 barriers moved by 0.06 eV (root mean square; 4% of their mean), and one of them by about 20%. Another, which moves 26 atoms, didn't converge there. At the same structures, 94 r²SCAN barriers, none of them O₂'s, differed in VASP by 0.05 eV (root mean square; 4% of their mean), and the oxide ion's by 9%. Against the RPA at the same structures, 131 barriers of F, Cl, N₂ and the oxide ion differed by 8% in r²SCAN, 4% in HSE06, 5% in DD-PBE0 and 14% in HISS (root mean squares, over their mean of 1.3 eV). These defects' prefactors weren't tested, and nor was the harmonic approximation.", "lab_check": "We know of no measured barrier or rate that is surely this defect's, so these values are unchecked.", "cell": {"atoms": "In48 Ga24 O108", "side_Å": 13.21, "film's_density_g/cm³": 6.44}, "site": "cell 7, site 140, an O that was chosen beside its cell's widest void", "charges": [{"charge": "0", "start": {"it_is": "an N₂ molecule", "bonds": ["N–N at 1.095 Å"], "its_anions": [{"atom": "N", "its_metals_(and_how_many_O_each_has)": "none", "Bader_charge_e": -0.06}, {"atom": "N", "its_metals_(and_how_many_O_each_has)": "none", "Bader_charge_e": -0.04}]}, "search": "12 relaxations at neighbouring places, 21 NEBs and 11 saddles, some of which may be the same", "hops": [{"hop": "N₂ moves to another place", "its_move_Å": 4.47, "saddles_on_the_way": 5, "film's_change": {"furthest_move": "N by 5.09 Å", "move_over_0.5_Å": "2 N, 3 O, 2 In and 2 Ga", "bonds_broken": "2 In–O and 3 Ga–O", "bonds_made": "5 In–O and 3 Ga–O"}, "saddle": {"its_unstable_mode_moves_most": "O", "bonds": ["N–N at 1.105 Å"], "its_anions": [{"atom": "N", "its_metals_(and_how_many_O_each_has)": "In at 2.37 Å (5 O)", "Bader_charge_e": -0.05}, {"atom": "N", "its_metals_(and_how_many_O_each_has)": "In at 2.65 Å (5 O)", "Bader_charge_e": -0.14}], "moving_O's_metals": "Ga at 1.81 Å (4 O), In at 2.05 Å (5 O)", "atoms_within_3.5_Å_of_the_moving_O_xyz": "O 0.00 0.00 0.00; Ga -0.09 0.77 1.63; In -1.03 -0.03 -1.77; N 0.78 -1.87 1.12; O 1.66 1.49 1.56; In 1.58 2.10 -0.72; O 2.69 -0.13 -0.52; O -0.42 2.02 -1.81; N 1.21 -1.52 2.07; O 0.60 -1.39 -2.49; O -2.67 0.98 -0.73; O -1.64 1.76 1.70; In 1.82 -2.20 -0.98; In -1.62 2.84 -0.12; O -0.38 0.09 3.32", "imaginary_wavenumber_cm⁻¹": 86}, "end": {"it_is": "an N₂ molecule", "bonds": ["N–N at 1.097 Å"], "its_anions": [{"atom": "N", "its_metals_(and_how_many_O_each_has)": "Ga at 2.23 Å (4 O)", "Bader_charge_e": -0.05}, {"atom": "N", "its_metals_(and_how_many_O_each_has)": "In at 2.41 Å (5 O)", "Bader_charge_e": -0.09}]}, "end_over_the_start_eV": {"r²SCAN": 2.28, "HSE06": 2.4, "DD-PBE0": 2.41, "HISS": 2.59}, "barrier_eV": {"r²SCAN": 2.79, "HSE06": 2.99, "DD-PBE0": 3.0, "HISS": 3.17, "HSE06, relaxed": 3.0}, "barrier's_range_across_methods": {"eV": 0.38, "percent_of_their_mean": 13}, "zero-point_change_eV": -0.01, "rates": {"100 °C": {"prefactor_THz": 1.3, "log10_of_the_rate_per_second": {"r²SCAN": -25.5, "HSE06": -28.3, "DD-PBE0": -28.4, "HISS": -30.7, "HSE06, relaxed": -28.3}, "range_in_decades": 5.1}, "250 °C": {"prefactor_THz": 1.2, "log10_of_the_rate_per_second": {"r²SCAN": -14.8, "HSE06": -16.8, "DD-PBE0": -16.8, "HISS": -18.5, "HSE06, relaxed": -16.8}, "range_in_decades": 3.7}, "400 °C": {"prefactor_THz": 1.1, "log10_of_the_rate_per_second": {"r²SCAN": -8.8, "HSE06": -10.4, "DD-PBE0": -10.4, "HISS": -11.7, "HSE06, relaxed": -10.4}, "range_in_decades": 2.9}}, "notes": ["At the end, relaxing in HSE06 led to another structure, with a move of 0.9 Å, so that has no value."]}], "barriers_of_the_other_hops_that_were_found,_in_r²SCAN_at_the_lower_cutoff_eV": [2.92]}], "note_on_the_runs": "A run of rough relaxations has up to four, with the time of all and the steps of the longest.", "run_times": ["rough r²SCAN relaxations of a search, in our DFT code, 3 runs (182 atoms): 2,051 to 2,205 s each on 4 vCPUs (Intel Xeon).", "rough r²SCAN bands, with their saddles and descents, in our DFT code, 21 runs (182 atoms): 489 to 5,958 s each on 4 vCPUs (AMD EPYC, Intel Xeon).", "r²SCAN saddle search and single point, in our DFT code (182 atoms): 324 s on 8 vCPUs (AMD EPYC).", "single points in HSE06, DD-PBE0, HISS, with the search for lower states, in our DFT code, 2 runs (182 atoms): 41 to 50 s each on one H100.", "HSE06 saddle search and single point, in our DFT code (182 atoms): 38 s on one H100.", "r²SCAN relaxation and single point, in our DFT code (182 atoms): 315 s on 8 vCPUs (AMD EPYC).", "HSE06 relaxation and single point, in our DFT code (182 atoms): 33 s on one H100.", "the whole cell's rough r²SCAN force constants, by finite differences, in our DFT code, 2 runs (182 atoms): 275 to 279 s each on one H100."]}